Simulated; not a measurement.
{"material": "P6₃mc MoN(10-11) on P31c Si₃N₄(10-10)", "family": "metals on semiconductors and insulators", "design": {"substrate": "Si3N4 P31c", "film": "MoN", "fit": 1}, "method": "One abrupt interface between two stoichiometric slabs in vacuum, at 0 K, with the film strained to the substrate. Indices are on the axes of each space group's standard setting. Each crystal was relaxed beforehand in r²SCAN+rVV10 in VASP. The learned potential PET-MAD ranked its faces and endings, and with D3 chose the arrangement, and but for magnetic metals and some other magnets set the film's thinning and inner displacements and each slab's far face, which DFT holds as they are. r²SCAN+rVV10 in our DFT code (PAW, 480 eV, dipole correction) relaxed up to 6 Å on each side of the interface, and the same atoms of each slab alone, for up to three pairs of endings. The values are those of the pair with the highest work of separation less the cost of its two cuts, which is the potential's less what the bare slabs gain in DFT. Band edges are those of the unstrained bulk crystals in HSE06, plus any spin–orbit shift from r²SCAN in VASP, lined up by the atoms' potentials in each slab's middle, and followed to the interface along any field there.", "check_against_measurements": {"summary": "The barriers were compared with published measurements on 249 pairs, whatever face was measured and with a pair's two barriers related by its measured gap, and were 0.45 eV off for electrons and 0.53 for holes (root mean square), with the largest misses on wide gaps. Their differences between two substrates under one metal beat predicting none, though for electrons only narrowly without the gaps of over 5 eV, but those between two metals on one substrate didn't: they were 0.44 eV off against 0.38, though 70% of those measured at 0.2 eV or more had the right sign. The works were compared with those of 62 pairs, mostly from liquid drops on ceramics or glass and then raised by 28% (the median by which the solid metals' calculated surface energies exceed their liquids' measured surface tensions), and were 0.76 J/m² too high on average, most of all on nitrides, SiC and diamond, and their differences were worse than predicting none (1.04 against 0.54 J/m²). The dipole is unchecked. Where two metals' barriers were calculated to differ by 0.65 eV or more, the measured difference was typically a third of that, so a ranking of metals is the calculation's, and may not hold in real contacts. The 25 electron barriers that were calculated at 0.6 eV or less, with 1.5 eV or more for holes, were 0.5 eV too low on average. About a fifth of the library was added after this comparison: most of its magnets, ordered alloys and semimetals, every crystal of over 24 atoms, and those with Pr, Nd or a noble gas. Eleven electron barriers with those metals, seven of them Cr's, were then 0.77 eV off, or 0.43 without Cr on BN, which was 2.2 eV too low. Three more were stopped unfinished.", "properties": {"electron barrier": {"bar": "missed, with an error in a change of substrate of 0.63 eV, against a bar of 0.40 and 1.31 for predicting no change", "least_change_taken_as_resolved": "0.65 eV"}, "hole barrier": {"bar": "missed, with an error in a change of substrate of 0.80 eV, against a bar of 0.40 and 1.71 for predicting no change", "least_change_taken_as_resolved": "0.8 eV"}}, "failed": {"a barrier's change between two metals on one substrate": "an error of 0.44 eV, against a bar of 0.40 and 0.38 for predicting no change", "work of separation": "an error in a change of 1.04 J/m², against a bar of 0.45 and 0.54 for predicting no change"}}, "known_limit": "Against measurements of liquid metals on crystals with a gap, this method's works of separation did worse than predicting no change. They are those of ideal, clean faces, and can be many times the measured ones, above all on diamond, SiC and nitrides.", "warnings": ["Only those faces of Si₃N₄ that have small cells were tried, so it may have one of lower energy.", "Nothing tests how far the two crystals would react in time, or whether this interface could be grown. Other faces, endings or oxygen contents can give very different values."], "caution": "Some of these results are doubtful; see the notes after them.", "substrate": {"formula": "Si3N4", "space_group": "P31c", "lattice_lengths_A": [7.744, 7.744, 5.614], "face": "(10-10)", "cells_in_the_ending": 1, "outer_planes_before_relaxing": "Si, SiN at 0.7 Å, N₄ at 1.2 Å, Si at 1.7 Å (the cut goes through a plane of Si₂, and leaves it partly filled, with Si)", "on_the_relaxed_bare_face": "each element's outermost atom lies at a depth of 0.0 Å for Si and 0.1 Å for N", "hse06_gap_eV": 6.14, "r2scan_rvv10_gap_without_spin_orbit_coupling_eV": 5.31, "spin_orbit_coupling_included": false, "bare_ionisation_energy_eV": 6.66, "bare_electron_affinity_eV": 0.52}, "film": {"formula": "MoN", "space_group": "P6_3mc", "lattice_lengths_A": [5.733, 5.733, 5.637], "face": "(10-11)", "cells_in_the_ending": 1, "outer_planes_before_relaxing": "N₂, Mo₄N at 0.5 Å, N at 0.7 Å, Mo₄N₂ at 2.1 Å", "on_the_relaxed_bare_face": "each element's outermost atom lies at a depth of 0.0 Å for N and 0.4 Å for Mo", "note": "The lattice lengths are the unstrained crystal's, and the bare levels the strained film's.", "bare_work_function_eV": 3.9}, "fit": "2 cells of MoN(10-11) on 2 of Si₃N₄(10-10), with [1-210] along [0001], in 86.9 Å² and 296 atoms; the film is strained by +3.1% and −2.1% in the plane and +0.3% along its normal", "values": {"electron_barrier_eV": 4.44, "hole_barrier_eV": 1.71, "work_of_separation_J_per_m2": 2.8, "shortest_distance_across_A": 1.72, "interface_dipole_eV": -1.06}, "standard_errors": {}, "definitions": {"electron_barrier_eV": "The substrate's conduction edge less the Fermi level.", "hole_barrier_eV": "The Fermi level less the substrate's valence edge.", "work_of_separation_J_per_m2": "The energy to part the interface into two relaxed slabs, with the film still strained.", "shortest_distance_across_A": "The shortest distance between an atom of the substrate and one of the film.", "interface_dipole_eV": "How far joining raises the film's levels against the substrate's, from where a common vacuum level puts them."}, "search": ["the learned potential PET-MAD, with D3's dispersion, relaxed 64 placings of 2 pairs of endings, and has a work of separation of 3.03 J/m² for this one", "Si₃N₄ ends, before relaxing and in one cell of its face, in Si, SiN at 0.7 Å, N₄ at 1.2 Å, Si at 1.7 Å (the cut goes through a plane of Si₂, and leaves it partly filled, with Si)", "MoN ends, before relaxing and in one cell of its face, in N₂, Mo₄N at 0.5 Å, N at 0.7 Å, Mo₄N₂ at 2.1 Å"], "other_endings": ["in the same DFT with Si₃N₄ ending in N₂, Si₂N at 0.5 Å, Si at 1.1 Å, Si at 1.7 Å (the cut goes through a plane of N₄, and leaves it partly filled, with N₂), which ranks 0.96 J/m² behind: electron barrier 4.40 eV, hole barrier 1.75 eV, dipole −2.80 eV and work of separation 2.06 J/m², with a bare ionisation energy of 8.44 eV for Si₃N₄ and Mo–N nearest across (its joined cell's furthest atom, of Mo, moved 0.71 Å; less sure, for a rearranged bare slab)"], "bonding": "shortest distance across 1.72 Å (N–Si, the film's atom first); contacts within 1.17 times their covalent radii and 0.7 Å of both atoms' shortest: N–Si 4.6 per nm² at 1.72 Å, Mo–N 6.9 per nm² at 2.27–2.36 Å", "structure": {"cell_A": [[5.614, 0.0, 0.0], [0.0, 15.488, 0.0], [0.0, 0.0, 48.0]], "symbols": "Si Si N N N N N Si Si Si Si N N N N N N Si Si Si Si N N N N N Si Si Si Si N N N N N Si Si Si Si N N N N N N Si Si Si Si N N N N N Si Si Si Si N N N N N Si Si Si Si N N N N N N Si Si Si Si N N N N N Si Si Si Si N N N N N Si Si Si Si N N N N N N Si Si Si Si N N N N N Si Si Si Si N N N N N Si Si Si Si N N N N N N Si Si Si Si N N N N N Si Si Si Si N N N N N Si Si Si Si N N N N N N Si Si Si Si N N N N N Si Si N N Mo Mo Mo Mo N N N N Mo Mo Mo Mo N N N N Mo Mo Mo Mo N N N N Mo Mo Mo Mo N N N N Mo Mo Mo Mo N N N N Mo Mo Mo Mo N N N N Mo Mo Mo Mo N N N N Mo Mo Mo Mo N N N N Mo Mo Mo Mo N N N N Mo Mo Mo Mo N N N N Mo Mo Mo Mo N N N N Mo Mo Mo Mo N N N N Mo Mo Mo Mo N N N N Mo Mo Mo Mo N N N N Mo Mo Mo Mo N N N N Mo Mo Mo Mo N N", "substrate_atoms": 168, "positions_from_the_learned_potential_A": [[5.57, 0.75, 7.01], [2.64, 2.34, 7.64], [1.6, 1.05, 7.16], [4.28, 1.63, 7.49], [2.19, 3.83, 7.29], [0.08, 6.88, 7.51], [2.95, 6.31, 7.86], [1.68, 7.31, 8.12], [4.45, 6.42, 8.63], [4.41, 1.58, 9.3], [2.66, 4.72, 8.61], [4.35, 4.86, 9.3], [2.89, 2.3, 9.46], [1.59, 7.73, 9.79], [4.46, 7.7, 9.8], [0.17, 2.43, 9.79], [1.47, 4.97, 9.92], [5.58, 4.11, 10.23], [1.6, 1.61, 10.32], [1.62, 6.41, 10.87], [4.44, 7.4, 11.47], [0.22, 6.51, 11.89], [3.02, 6.5, 11.87], [5.3, 3.87, 11.96], [1.53, 1.69, 12.04], [4.34, 1.16, 12.34], [5.61, 2.3, 12.61], [5.61, 5.22, 13.0], [2.81, 1.35, 13.16], [2.81, 6.17, 13.55], [1.53, 5.03, 13.82], [4.34, 5.56, 14.12], [2.49, 7.74, 14.2], [0.22, 2.66, 14.3], [3.02, 2.63, 14.32], [1.64, 3.56, 14.73], [4.45, 2.56, 15.31], [4.45, 5.5, 15.86], [2.81, 0.22, 15.88], [4.34, 1.03, 16.13], [3.02, 6.32, 16.41], [1.64, 3.87, 16.43], [4.45, 3.87, 16.43], [0.22, 6.32, 16.46], [1.53, 1.03, 16.74], [5.61, 0.22, 16.98], [1.64, 5.5, 17.01], [1.64, 2.56, 17.56], [4.45, 3.56, 18.13], [0.22, 2.63, 18.55], [3.02, 2.66, 18.57], [5.3, 0.0, 18.67], [1.53, 5.56, 18.75], [4.34, 5.03, 19.05], [5.61, 6.17, 19.32], [5.61, 1.35, 19.7], [2.81, 5.22, 19.87], [2.81, 2.3, 20.25], [1.53, 1.16, 20.52], [4.33, 1.68, 20.8], [2.48, 3.9, 20.93], [0.24, 6.48, 21.0], [3.05, 6.49, 21.01], [1.65, 7.4, 21.43], [4.47, 6.41, 22.0], [4.44, 1.68, 22.54], [2.77, 4.19, 22.64], [4.31, 4.99, 23.0], [3.0, 2.5, 23.0], [1.64, 15.49, 23.11], [4.48, 15.49, 23.05], [0.19, 2.61, 23.05], [1.54, 4.99, 23.66], [5.59, 4.18, 23.9], [1.59, 1.68, 23.43], [1.61, 6.57, 24.48], [4.53, 7.43, 24.75], [0.26, 6.77, 25.51], [2.96, 7.08, 25.51], [5.28, 3.85, 25.58], [1.54, 1.77, 25.12], [4.38, 1.33, 25.17], [0.05, 2.22, 25.73], [2.89, 1.21, 25.89], [5.57, 8.5, 7.01], [2.64, 10.08, 7.64], [1.6, 8.8, 7.16], [4.28, 9.38, 7.49], [2.19, 11.58, 7.29], [0.08, 14.63, 7.51], [2.95, 14.06, 7.86], [1.68, 15.06, 8.12], [4.45, 14.17, 8.63], [4.41, 9.33, 9.3], [2.66, 12.46, 8.61], [4.35, 12.6, 9.3], [2.89, 10.05, 9.46], [1.59, 15.47, 9.79], [4.46, 15.45, 9.8], [0.17, 10.17, 9.79], [1.47, 12.72, 9.92], [5.58, 11.85, 10.23], [1.6, 9.36, 10.32], [1.62, 14.16, 10.87], [4.44, 15.14, 11.47], [0.22, 14.25, 11.89], [3.02, 14.25, 11.87], [5.3, 11.62, 11.96], [1.53, 9.43, 12.04], [4.34, 8.9, 12.34], [5.61, 10.05, 12.61], [5.61, 12.97, 13.0], [2.81, 9.09, 13.16], [2.81, 13.92, 13.55], [1.53, 12.77, 13.82], [4.34, 13.3, 14.12], [2.49, 15.49, 14.2], [0.22, 10.41, 14.3], [3.02, 10.37, 14.32], [1.64, 11.3, 14.73], [4.45, 10.3, 15.31], [4.45, 13.24, 15.86], [2.81, 7.97, 15.88], [4.34, 8.77, 16.13], [3.02, 14.07, 16.41], [1.64, 11.62, 16.43], [4.45, 11.62, 16.43], [0.22, 14.07, 16.46], [1.53, 8.77, 16.74], [5.61, 7.97, 16.98], [1.64, 13.24, 17.01], [1.64, 10.3, 17.56], [4.45, 11.3, 18.13], [0.22, 10.37, 18.55], [3.02, 10.41, 18.57], [5.3, 7.74, 18.67], [1.53, 13.3, 18.75], [4.34, 12.77, 19.05], [5.61, 13.92, 19.32], [5.61, 9.09, 19.7], [2.81, 12.97, 19.87], [2.81, 10.05, 20.25], [1.53, 8.9, 20.52], [4.33, 9.42, 20.8], [2.48, 11.65, 20.93], [0.24, 14.23, 21.0], [3.05, 14.23, 21.01], [1.65, 15.14, 21.43], [4.47, 14.16, 22.0], [4.44, 9.42, 22.54], [2.77, 11.93, 22.64], [4.3, 12.74, 22.99], [3.0, 10.25, 22.99], [1.64, 7.74, 23.11], [4.48, 7.74, 23.05], [0.19, 10.35, 23.05], [1.54, 12.73, 23.66], [5.59, 11.92, 23.9], [1.59, 9.43, 23.43], [1.61, 14.32, 24.48], [4.53, 15.18, 24.75], [0.26, 14.52, 25.51], [2.96, 14.82, 25.51], [5.28, 11.59, 25.58], [1.54, 9.51, 25.12], [4.39, 9.07, 25.17], [0.05, 9.96, 25.73], [2.89, 8.96, 25.89], [1.61, 0.92, 40.98], [4.42, 0.92, 40.99], [3.02, 14.96, 40.56], [4.42, 10.91, 40.55], [1.61, 10.9, 40.56], [0.22, 14.95, 40.55], [1.61, 13.14, 40.5], [4.42, 13.13, 40.49], [3.02, 10.36, 39.09], [0.21, 10.35, 39.08], [0.22, 12.51, 39.06], [4.45, 0.87, 38.89], [1.59, 0.87, 38.88], [3.01, 12.52, 39.07], [3.02, 14.75, 38.54], [0.22, 14.73, 38.51], [1.62, 12.22, 37.35], [4.42, 12.24, 37.36], [3.05, 10.62, 36.9], [1.65, 14.41, 36.85], [4.39, 14.41, 36.86], [0.19, 10.6, 36.9], [4.42, 1.15, 36.74], [1.62, 1.12, 36.7], [0.21, 13.81, 35.36], [3.02, 13.76, 35.33], [3.06, 0.48, 35.24], [4.47, 12.08, 35.21], [1.57, 12.06, 35.2], [0.17, 0.5, 35.24], [3.02, 10.48, 34.79], [0.22, 10.41, 34.75], [4.43, 0.13, 33.59], [1.61, 0.16, 33.62], [0.24, 14.01, 33.17], [1.66, 10.08, 33.13], [4.38, 10.08, 33.15], [2.99, 13.98, 33.17], [4.43, 12.3, 33.04], [1.61, 12.27, 33.01], [3.02, 1.7, 31.64], [0.21, 1.67, 31.6], [3.05, 11.63, 31.52], [1.66, 0.0, 31.47], [4.38, 15.48, 31.47], [0.18, 11.62, 31.54], [0.22, 13.86, 31.04], [3.03, 13.82, 31.05], [4.42, 11.31, 29.9], [1.61, 11.29, 29.92], [3.07, 1.98, 29.44], [4.42, 13.52, 29.42], [1.63, 13.53, 29.43], [3.06, 9.72, 29.43], [1.63, 0.18, 29.19], [4.42, 0.17, 29.18], [3.02, 12.88, 27.95], [0.23, 12.94, 28.01], [0.23, 14.97, 27.73], [1.55, 11.23, 27.86], [4.53, 11.3, 27.76], [3.02, 14.92, 27.79], [0.22, 9.64, 27.41], [0.22, 1.9, 27.41], [4.42, 8.67, 40.98], [1.61, 8.66, 40.99], [0.21, 7.21, 40.56], [1.62, 3.17, 40.55], [4.42, 3.16, 40.56], [3.02, 7.2, 40.55], [4.42, 5.39, 40.5], [1.61, 5.38, 40.49], [0.21, 2.61, 39.09], [3.02, 2.6, 39.08], [3.03, 4.77, 39.06], [1.64, 8.62, 38.89], [4.4, 8.62, 38.88], [0.2, 4.77, 39.07], [0.21, 7.01, 38.54], [3.02, 6.98, 38.51], [4.42, 4.48, 37.35], [1.62, 4.5, 37.36], [0.24, 2.88, 36.9], [4.46, 6.66, 36.85], [1.58, 6.66, 36.86], [3.0, 2.85, 36.9], [1.62, 8.89, 36.74], [4.43, 8.87, 36.7], [3.02, 6.06, 35.36], [0.21, 6.01, 35.33], [0.25, 8.22, 35.24], [1.67, 4.33, 35.21], [4.37, 4.32, 35.2], [2.98, 8.25, 35.24], [0.21, 2.74, 34.79], [3.02, 2.66, 34.75], [1.62, 7.88, 33.59], [4.42, 7.9, 33.62], [3.05, 6.27, 33.17], [4.47, 2.33, 33.13], [1.58, 2.33, 33.15], [0.19, 6.23, 33.17], [1.62, 4.55, 33.04], [4.42, 4.52, 33.01], [0.21, 9.45, 31.64], [3.02, 9.41, 31.6], [0.25, 3.88, 31.53], [4.46, 7.74, 31.47], [1.58, 7.74, 31.47], [2.98, 3.88, 31.53], [3.02, 6.11, 31.06], [0.22, 6.08, 31.03], [1.61, 3.53, 29.9], [4.42, 3.57, 29.92], [0.16, 9.68, 29.44], [1.65, 5.79, 29.43], [4.4, 5.78, 29.42], [0.15, 1.94, 29.44], [4.42, 7.92, 29.18], [1.62, 7.92, 29.19], [0.23, 5.2, 28.03], [3.02, 5.13, 27.93], [3.02, 7.18, 27.79], [4.53, 3.55, 27.76], [1.54, 3.49, 27.85], [0.23, 7.23, 27.73], [3.01, 2.08, 27.38], [3.01, 9.82, 27.38]], "relaxed_positions_A": [[5.57, 0.75, 7.01], [2.64, 2.34, 7.64], [1.6, 1.05, 7.16], [4.28, 1.63, 7.49], [2.19, 3.83, 7.29], [0.08, 6.88, 7.51], [2.95, 6.31, 7.86], [1.68, 7.31, 8.12], [4.45, 6.42, 8.63], [4.41, 1.58, 9.3], [2.66, 4.72, 8.61], [4.35, 4.86, 9.3], [2.89, 2.3, 9.46], [1.59, 7.73, 9.79], [4.46, 7.7, 9.8], [0.17, 2.43, 9.79], [1.47, 4.97, 9.92], [5.58, 4.11, 10.23], [1.6, 1.61, 10.32], [1.62, 6.41, 10.87], [4.44, 7.4, 11.47], [0.22, 6.51, 11.89], [3.02, 6.5, 11.87], [5.3, 3.87, 11.96], [1.53, 1.69, 12.04], [4.34, 1.16, 12.34], [5.61, 2.3, 12.61], [5.61, 5.22, 13.0], [2.81, 1.35, 13.16], [2.81, 6.17, 13.55], [1.53, 5.03, 13.82], [4.34, 5.56, 14.12], [2.49, 7.74, 14.2], [0.22, 2.66, 14.3], [3.02, 2.63, 14.32], [1.64, 3.56, 14.73], [4.45, 2.56, 15.31], [4.45, 5.5, 15.86], [2.81, 0.22, 15.88], [4.34, 1.03, 16.13], [3.02, 6.32, 16.41], [1.64, 3.87, 16.43], [4.45, 3.87, 16.43], [0.22, 6.32, 16.46], [1.53, 1.03, 16.74], [5.61, 0.22, 16.98], [1.64, 5.5, 17.01], [1.64, 2.56, 17.56], [4.45, 3.56, 18.13], [0.22, 2.63, 18.55], [3.02, 2.66, 18.57], [5.3, 0.0, 18.67], [1.53, 5.56, 18.75], [4.34, 5.03, 19.05], [5.61, 6.17, 19.32], [5.61, 1.35, 19.7], [2.81, 5.22, 19.87], [2.81, 2.3, 20.25], [1.53, 1.16, 20.52], [4.33, 1.68, 20.81], [2.5, 3.9, 20.93], [0.24, 6.49, 21.0], [3.04, 6.49, 21.02], [1.65, 7.4, 21.44], [4.46, 6.42, 22.01], [4.44, 1.68, 22.54], [2.78, 4.19, 22.65], [4.31, 5.0, 23.0], [3.01, 2.5, 23.01], [1.64, 15.49, 23.12], [4.48, 15.49, 23.07], [0.18, 2.61, 23.07], [1.55, 4.99, 23.67], [5.58, 4.18, 23.91], [1.59, 1.69, 23.45], [1.61, 6.57, 24.48], [4.53, 7.43, 24.77], [0.26, 6.76, 25.52], [2.95, 7.09, 25.54], [5.29, 3.85, 25.6], [1.56, 1.78, 25.15], [4.4, 1.32, 25.23], [0.06, 2.23, 25.77], [2.89, 1.21, 25.92], [5.57, 8.5, 7.01], [2.64, 10.08, 7.64], [1.6, 8.8, 7.16], [4.28, 9.38, 7.49], [2.19, 11.58, 7.29], [0.08, 14.63, 7.51], [2.95, 14.06, 7.86], [1.68, 15.06, 8.12], [4.45, 14.17, 8.63], [4.41, 9.33, 9.3], [2.66, 12.46, 8.61], [4.35, 12.6, 9.3], [2.89, 10.05, 9.46], [1.59, 15.47, 9.79], [4.46, 15.45, 9.8], [0.17, 10.17, 9.79], [1.47, 12.72, 9.92], [5.58, 11.85, 10.23], [1.6, 9.36, 10.32], [1.62, 14.16, 10.87], [4.44, 15.14, 11.47], [0.22, 14.25, 11.89], [3.02, 14.25, 11.87], [5.3, 11.62, 11.96], [1.53, 9.43, 12.04], [4.34, 8.9, 12.34], [5.61, 10.05, 12.61], [5.61, 12.97, 13.0], [2.81, 9.09, 13.16], [2.81, 13.92, 13.55], [1.53, 12.77, 13.82], [4.34, 13.3, 14.12], [2.49, 15.49, 14.2], [0.22, 10.41, 14.3], [3.02, 10.37, 14.32], [1.64, 11.3, 14.73], [4.45, 10.3, 15.31], [4.45, 13.24, 15.86], [2.81, 7.97, 15.88], [4.34, 8.77, 16.13], [3.02, 14.07, 16.41], [1.64, 11.62, 16.43], [4.45, 11.62, 16.43], [0.22, 14.07, 16.46], [1.53, 8.77, 16.74], [5.61, 7.97, 16.98], [1.64, 13.24, 17.01], [1.64, 10.3, 17.56], [4.45, 11.3, 18.13], [0.22, 10.37, 18.55], [3.02, 10.41, 18.57], [5.3, 7.74, 18.67], [1.53, 13.3, 18.75], [4.34, 12.77, 19.05], [5.61, 13.92, 19.32], [5.61, 9.09, 19.7], [2.81, 12.97, 19.87], [2.81, 10.05, 20.25], [1.53, 8.9, 20.52], [4.33, 9.42, 20.81], [2.5, 11.65, 20.93], [0.24, 14.23, 21.0], [3.04, 14.23, 21.02], [1.65, 15.14, 21.44], [4.46, 14.17, 22.01], [4.44, 9.43, 22.54], [2.78, 11.93, 22.65], [4.31, 12.74, 23.0], [3.01, 10.25, 23.01], [1.64, 7.75, 23.12], [4.48, 7.75, 23.07], [0.18, 10.36, 23.07], [1.54, 12.73, 23.67], [5.58, 11.93, 23.91], [1.59, 9.43, 23.45], [1.61, 14.32, 24.48], [4.53, 15.18, 24.77], [0.26, 14.51, 25.52], [2.95, 14.83, 25.54], [5.29, 11.59, 25.6], [1.56, 9.53, 25.15], [4.4, 9.06, 25.23], [0.06, 9.97, 25.78], [2.89, 8.96, 25.92], [1.61, 0.88, 41.03], [4.41, 0.88, 41.04], [3.01, 14.91, 40.61], [4.42, 10.87, 40.6], [1.61, 10.86, 40.61], [0.21, 14.9, 40.61], [1.61, 13.09, 40.55], [4.42, 13.08, 40.54], [3.02, 10.32, 39.14], [0.21, 10.3, 39.14], [0.22, 12.47, 39.12], [4.44, 0.83, 38.94], [1.59, 0.83, 38.93], [3.0, 12.47, 39.12], [3.01, 14.71, 38.59], [0.21, 14.68, 38.56], [1.61, 12.18, 37.4], [4.42, 12.2, 37.42], [3.04, 10.58, 36.95], [1.65, 14.36, 36.9], [4.38, 14.36, 36.92], [0.18, 10.55, 36.95], [4.42, 1.11, 36.79], [1.61, 1.08, 36.76], [0.21, 13.76, 35.41], [3.01, 13.71, 35.38], [3.05, 0.44, 35.3], [4.47, 12.03, 35.26], [1.56, 12.02, 35.26], [0.17, 0.46, 35.29], [3.01, 10.44, 34.84], [0.21, 10.36, 34.8], [4.42, 0.09, 33.64], [1.61, 0.11, 33.67], [0.24, 13.97, 33.22], [1.65, 10.04, 33.19], [4.38, 10.03, 33.2], [2.99, 13.94, 33.23], [4.43, 12.25, 33.09], [1.61, 12.22, 33.06], [3.01, 1.69, 31.69], [0.21, 1.64, 31.65], [3.01, 11.58, 31.56], [1.67, -0.02, 31.52], [4.36, 15.45, 31.52], [0.21, 11.58, 31.57], [0.22, 13.88, 31.11], [3.02, 13.8, 31.11], [4.43, 11.3, 29.95], [1.61, 11.22, 29.96], [3.1, 1.92, 29.47], [4.43, 13.53, 29.5], [1.62, 13.55, 29.5], [3.09, 9.67, 29.48], [1.62, 0.19, 29.25], [4.42, 0.17, 29.26], [3.02, 12.86, 28.03], [0.23, 12.93, 28.06], [0.23, 14.97, 27.75], [1.54, 11.22, 27.92], [4.53, 11.29, 27.82], [3.01, 14.88, 27.83], [0.23, 9.64, 27.46], [0.23, 1.89, 27.45], [4.42, 8.62, 41.03], [1.61, 8.62, 41.04], [0.2, 7.17, 40.61], [1.61, 3.12, 40.6], [4.41, 3.11, 40.61], [3.02, 7.16, 40.61], [4.42, 5.35, 40.55], [1.61, 5.34, 40.54], [0.21, 2.57, 39.14], [3.01, 2.56, 39.14], [3.03, 4.72, 39.12], [1.63, 8.58, 38.94], [4.39, 8.58, 38.93], [0.19, 4.73, 39.12], [0.21, 6.96, 38.59], [3.02, 6.94, 38.56], [4.42, 4.43, 37.4], [1.61, 4.45, 37.42], [0.24, 2.83, 36.95], [4.46, 6.62, 36.9], [1.57, 6.62, 36.92], [2.99, 2.81, 36.95], [1.61, 8.85, 36.79], [4.42, 8.83, 36.76], [3.01, 6.02, 35.41], [0.21, 5.97, 35.38], [0.25, 8.18, 35.3], [1.66, 4.29, 35.26], [4.37, 4.28, 35.26], [2.97, 8.2, 35.29], [0.21, 2.69, 34.84], [3.02, 2.62, 34.8], [1.61, 7.83, 33.64], [4.41, 7.86, 33.67], [3.04, 6.23, 33.22], [4.46, 2.29, 33.19], [1.57, 2.29, 33.2], [0.18, 6.19, 33.23], [1.62, 4.51, 33.09], [4.41, 4.48, 33.06], [0.2, 9.43, 31.69], [3.03, 9.38, 31.65], [0.26, 3.85, 31.56], [4.48, 7.72, 31.52], [1.56, 7.71, 31.52], [2.97, 3.83, 31.57], [3.02, 6.12, 31.12], [0.22, 6.06, 31.1], [1.61, 3.49, 29.93], [4.43, 3.54, 29.96], [0.12, 9.64, 29.48], [1.63, 5.8, 29.5], [4.42, 5.78, 29.49], [0.12, 1.9, 29.48], [4.43, 7.91, 29.26], [1.6, 7.94, 29.24], [0.24, 5.19, 28.06], [3.02, 5.12, 28.02], [3.01, 7.15, 27.84], [4.53, 3.54, 27.82], [1.54, 3.48, 27.91], [0.24, 7.21, 27.74], [3.01, 2.03, 27.43], [3.0, 9.77, 27.43]], "largest_force_eV_per_A": 0.068}, "notes_on_the_results": {"warnings": ["Alone, the slab of Si₃N₄ has states deep in its gap, as a face that isn't fully reconstructed does. Its bare levels, the dipole and the work may therefore be far from a real surface's, and so may the line-up where the crystals hardly bond."]}, "run_times": ["structure search with the learned potential PET-MAD and D3 (296 atoms): 1,614 s on 16 vCPUs (AMD EPYC).", "r²SCAN+rVV10 potentials and edges of a bulk crystal in our DFT code (28 atoms): 8 s on 16 vCPUs (AMD EPYC).", "HSE06 band edges of a bulk crystal in our DFT code (28 atoms): 12 s on 16 vCPUs (AMD EPYC).", "r²SCAN+rVV10 relaxation of a slab in our DFT code, 6 runs (128 to 296 atoms): 154 to 3,996 s each on 16 vCPUs (AMD EPYC, Intel Xeon).", "r²SCAN+rVV10 single point of a slab in our DFT code, 2 runs (296 atoms): 276 to 279 s each on 60 vCPUs (Intel Xeon).", "r²SCAN+rVV10 single point of a slab in our DFT code, 3 runs (128 to 168 atoms): 114 to 262 s each on 16 vCPUs (Intel Xeon)."]}